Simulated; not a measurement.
{"formula": "NpHAt2", "space_group": "R3m", "property": "magnetic ordering temperature, exchange couplings and magnons", "method": {"name": "r²SCAN linear response, with a classical Monte Carlo", "program": "The DFT code and UppASD 6.0.2", "known_error": "Our tests had too few crystals with such spins to give its error."}, "notes": ["These values belong to the calculated collinear order, which may well not be the real one, and another order would have others.", "The spins are turned slightly, with all the electrons free to relax, and the energy is mapped on E = −Σ J e·e over pairs of unit vectors, so a positive J favours parallel spins.", "The response is on a k-mesh of 48 points, with 172 empty bands and a smearing of 0.05 eV.", "The Curie–Weiss temperature is much rougher than an ordering temperature, and can have the wrong sign where couplings compete.", "With the same couplings, quantum spins S would have mean-field and Curie–Weiss temperatures (S + 1)/S times as large as these classical ones.", "The remaining notes are on the crystal's structure and ground state.", "Nearly all the compounds of At from which the hull is built are copies of like elements' compounds, so a missing competing phase is likelier than usual.", "Spin–orbit coupling, left out unless a result names it, is strong in At. In our r²SCAN tests it raised four astatides' formation energies by 0.2 eV per At atom, lowered KAtF₄'s by as much, and narrowed the astatides' gaps by up to 0.9 eV.", "A partly filled 5f shell has several states in r²SCAN, and a calculation can end in one that is up to 0.1 eV per atom above the lowest, with another gap and another ranking of the magnetic orders.", "The ground state's moments on neptunium are the spins alone, without the orbital moments that spin–orbit coupling brings. The real moments on neptunium, and their order, may be quite different, or they may vanish.", "r²SCAN puts the filled 5f levels of neptunium too high and the empty ones too low, so the real gap may be much wider than r²SCAN's.", "With spin–orbit coupling a gap in r²SCAN+rVV10 is usually too narrow, so it needn't be nearer the real one than the gap without.", "r²SCAN+rVV10 can choose the wrong magnetic order, or give one to a crystal that really has none."], "caution": "Some of these results are doubtful; see the notes after them.", "structure": {"cell": {"a": 4.15, "c": 24.022}, "sites": [["Np", "3a", 0, 0, 0], ["H", "3a", 0, 0, 0.3321], ["At", "3a", 0, 0, 0.5726], ["At", "3a", 0, 0, 0.7608]], "relaxed_in": "r²SCAN+rVV10", "starting_structure": "a guess, made by putting other elements into another crystal's structure, with its cell estimated from like compounds, by learned potentials and a fit to DFT's volumes"}, "values": {"neel_temperature_K": null}, "ground_state": {"method": "r²SCAN+rVV10", "program": "dft", "energy_above_hull_meV_per_atom": 0, "magnetic_order": "antiferromagnetic", "kind_of_order_is_decided_in_this_method": false}, "notes_on_the_results": {"notes": ["Because of the f moments of Np, none of the figures below is given as a value.", "In this calculation it is an insulator. Its spins are Np 4.00 μB, with what they induce around them. Spin–orbit coupling is left out, and the functional describes the f moments of Np badly, so what follows may be far from the truth.", "The chief couplings in meV, each with the first atom's number of such neighbours and how their spins lie: Np–Np +0.57 (2 at 4.15 Å, opposed), +0.36 (4 at 4.15 Å, half opposed), −0.03 to 0.00 (6 at 7.19 Å, 33% opposed), +0.03 (6 at 8.36 Å, 33% opposed).", "All of one atom's couplings add up to: Np −1.16 meV. In such a sum each counts as positive where it favours this order. The model fades them out between 7 and 14 Å, and each sum is of the faded ones, though the chief couplings are given whole. Pairs that the crystal's symmetry relates have different couplings in this order, which no Heisenberg model on a rigid lattice would give. The couplings are therefore averaged, and then add up to: Np −0.89 meV. In the model, parallel spins lie 1.9 meV per spin below this order, with the structure held.", "Cooled in UppASD, the model ends in another collinear order, 1.9 meV per spin below this order. In that state the Np–Np pairs at 4.15 Å that are opposed in this order have a mean cosine of +1.00, and the Np–Np pairs at 8.36 Å that are opposed in this order have a mean cosine of +1.00. That is for the averaged couplings. With those that were calculated, a small turn lowers this order's energy markedly, so a canted state or another order may lie lower.", "In a classical Monte Carlo (UppASD) the cooled state orders at 7.8 K, against 11 K in mean field. That state isn't the collinear order that was calculated. Couplings from small turns may not hold so far from the calculated order, so they suggest only that turning some spins would lower it. The Curie–Weiss temperature is +11 K for these classical spins.", "In our tests this response put near neighbours' couplings up to about 4 meV too far in favour of the order that it started from. With couplings as weak as these, that can decide whether the order is stable, and raise its temperature and its magnons' energies and speeds.", "The remaining notes are on the crystal's structure and ground state.", "The crystal's relaxation began in space group Cm with 4 atoms in the primitive cell, and ended within 0.03 Å of the higher symmetry of space group R3m.", "The ground state's band edges weren't searched for again with spin–orbit coupling, so its gap with that may be too wide.", "Its orders lie further apart than couplings of spins could put them, mostly by their fillings of the 5f orbitals, so the order is in doubt."]}, "run_times": {"this_property": ["r²SCAN single point (16 atoms, 36 k-points, spin-polarised, light settings): 71 s on 16 vCPUs (Intel Xeon).", "r²SCAN single point with exchange couplings (16 atoms, 48 k-points, spin-polarised): 43 min on 32 vCPUs (Intel Xeon).", "UppASD, classical Heisenberg Monte Carlo temperature scan with the model's ground state (4 spins and 180 couplings per cell, supercells of some thousands of spins): 36 s on 16 vCPUs (AMD EPYC).", "Together these used 24 vCPU-hours."]}}